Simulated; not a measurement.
{"property": "nucleation of a metal on a surface: a small cluster, flat against heaped", "metal": "Ru", "atoms": 5, "substrate": "α-cristobalite SiO₂(101) with 4.9 Si–CH₃ per nm²", "series": ["Ru clusters on α-cristobalite SiO₂(101) with 4.9 Si–CH₃ per nm², by the number of atoms", "Clusters of 5 atoms on α-cristobalite SiO₂(101) with 4.9 Si–CH₃ per nm², by the metal", "Clusters of 5 Ru atoms, by the substrate"], "slab": "The slab was cut from the bulk crystal, with two sheets of tetrahedra. Its lowest layers are held at the bulk's places, and their cut bonds are capped with H. Its top was annealed with the learned potential PET-MAD-S 1.6, and r²SCAN+rVV10 then chose among several forms. Its cell has 128 atoms.", "method": "Plane-wave PAW DFT, with a dipole correction, a 2×2 k-mesh and 0.03 eV of Gaussian smearing, from which the energies are extrapolated to none. r²SCAN+rVV10 (cutoff 570 eV) chose the structures. PBEsol (510 eV) and rev-vdW-DF2 (510 eV) relaxed those again wherever they give a value, with no wider search. All are on r²SCAN+rVV10's lattice. In the DFT code each final energy had a search for lower electronic states with collinear spins, which doesn't try every magnetic order. There is no spin–orbit, zero-point or thermal term, and no vibrations were calculated. The free atom is in each method's lowest state, which needn't be the real atom's.", "search": "The learned potentials PET-MAD-S v1.6.0 and PET-OMat-S v1.0.0 (with D3) and a third one relaxed 526 random, grown and altered starts, and any that split or came within 4.3 Å of its periodic image was dropped. r²SCAN+rVV10 at 450 eV on a 1×1 k-mesh shifted off Γ began to relax 14 of their low structures, and went on with 5, of which 2 had the full settings. A potential also chose some of the relaxations' steps, but every structure here ends on DFT's own forces (at most 0.06 eV/Å, or 0.08 in the other relaxed methods).", "definitions": "A cluster is heaped if an atom sits on top of others, or stands over 1.2 Å above one and clearly further from the slab, so an upright one counts. Any other is called flat, and can be tilted, puckered or even three-dimensional. Either may be a saddle. One under which a bond of the slab has parted counts apart, as reacted. Reactions, alloying and defects weren't searched for. But for their difference, the energies are of the lower of flat and heaped, and a positive binding is a gain.", "known_errors": "This method missed our own marks against measurements. In r²SCAN+rVV10, dimers' binding on metals had a median error of 47% (0.09 eV; always guessing the measured median gives 34%), too strong in 6 of 14, with the right sign in 10 of 11 changes over 0.1 eV. Lone atoms' binding, nearly all on metals, had a median error of 26% (0.53 eV; always guessing the measured median gives 15%), too strong in 21 of 26, with the right sign in 48 of 62 changes over 0.1 eV. Whether the flat cluster of six is the lower gave the observed wetting in 50 of 59 pairs, and wrongly said 'wets' in 9 and 'does not wet' in 0, while guessing that metals alone are wetted gets 50. No nitride, silica or passivated face was among these. A search of twice the effort from another seed, on 25 random pairs of this sort, ended over 0.1 eV lower for 8 of 129 structures and as much higher for 1 (by at most 1.2 eV, or 11% of that one's binding against free atoms). It found 6 forms that the first hadn't, and missed 3. With a denser mesh (and a metal one layer thicker) or a wider sheet, the binding per atom of 12 clusters of four against free atoms moved by at most 0.09 eV (2%). Heaped less flat moved by at most 0.11 eV (10% of its mean size), but for one case whose new search missed the lowest heap, by 2.0 eV.", "doubts": ["Some of these results are doubtful; see the notes after them."], "energies_eV": {"binding per atom, against lone adatoms": {"r²SCAN+rVV10": 2.45, "PBEsol": 2.75, "rev-vdW-DF2": 2.93}, "binding of the last atom, against a lone adatom": {"r²SCAN+rVV10": 3.63, "PBEsol": 4.47, "rev-vdW-DF2": 4.27}, "energy per atom over the bulk metal": {"r²SCAN+rVV10": 3.42, "PBEsol": 3.44, "rev-vdW-DF2": 3.31}, "binding per atom, against free atoms": {"r²SCAN+rVV10": 3.25, "PBEsol": 4.33, "rev-vdW-DF2": 3.85}, "binding against two clusters, of 3 and 2 atoms": {"r²SCAN+rVV10": 4.93, "PBEsol": 6.62, "rev-vdW-DF2": 6.02}}, "agreement_on_the_sign": {"binding per atom, against lone adatoms": "all 3 methods agree"}, "forms_not_found": {"flat": "Of the flat structures that r²SCAN+rVV10 followed, 3 became heaped."}, "structures_in_r²SCAN+rVV10": {"surface_cell_ang": [[12.86, 0.0], [-2.05, 12.69]], "heaped": {"shape": "three-dimensional", "raised_atoms": 2, "distances_between_neighbours_ang": [2.24, 2.27, 2.29, 2.29, 2.47, 2.48, 2.48, 2.5, 3.21, 3.21], "each_atom's_nearest_in_the_slab_ang": ["H 3.33", "H 2.22, O 2.40", "H 1.94, H 2.01, C 2.33", "H 2.10, O 2.48, C 2.77", "H 3.10"], "heights_over_the_clean_slab's_highest_atom_but_H_ang": [2.6, 0.35, 1.24, 0.46, 2.72], "largest_move_of_a_slab_atom_but_H_ang": 0.4, "bader_charge_e": 0.1, "atoms'_Hirshfeld_moments_muB": [1.5, -0.2, -0.3, -0.4, 1.4], "moment_of_the_cell_muB": 2.0, "highest_filled_and_lowest_empty_level_on_the_mesh_from_the_vacuum_eV": [-3.54, -3.05], "binding_within_the_cluster_lifted_off_and_frozen_eV": 14.37, "binding_of_that_frozen_cluster_to_the_slab_eV": 1.89, "distance_to_its_periodic_image_ang": 10.6, "atoms_from_its_middle_ang": ["Ru -1.08 0.53 1.12", "Ru -1.19 0.24 -1.12", "Ru 0.92 1.18 -0.23", "Ru 0.63 -1.15 -1.02", "Ru 0.72 -0.80 1.25"], "nearest_slab_atoms_ang": ["H 2.41 1.41 -1.45", "H 0.89 2.54 -1.71", "H -0.14 -3.07 -0.68", "H -2.93 -1.13 -1.09", "C 1.92 2.23 -2.06", "O -2.21 0.94 -3.18", "O 1.42 -2.07 -3.18", "C 0.04 -3.81 -1.50", "C -3.83 -0.66 -1.54", "Si 0.15 -3.13 -3.21", "H -4.18 0.10 -0.85", "H 2.57 3.10 -2.00", "Si -3.57 0.01 -3.24", "H 0.96 -4.35 -1.26"]}}, "lone_adatom": {"binding_against_the_free_atom_eV": {"r²SCAN+rVV10": 0.8, "PBEsol": 1.58, "rev-vdW-DF2": 0.91}, "in_r²SCAN+rVV10": {"each_atom's_nearest_in_the_slab_ang": ["H 1.74, H 1.81, C 2.35, C 2.42, O 2.43"], "heights_over_the_clean_slab's_highest_atom_but_H_ang": [-0.27], "largest_move_of_a_slab_atom_but_H_ang": 0.22, "bader_charge_e": 0.21, "atoms'_Hirshfeld_moments_muB": [1.8], "moment_of_the_cell_muB": 2.0, "highest_filled_and_lowest_empty_level_on_the_mesh_from_the_vacuum_eV": [-3.49, -1.88]}}, "free_atom's_unpaired_electrons": {"r²SCAN+rVV10": 4.0, "PBEsol": 4.0, "rev-vdW-DF2": 4.0, "HSE06+D3(BJ)": 4.0}, "bulk_metal_cohesive_energy_eV": {"r²SCAN+rVV10": 6.67, "PBEsol": 7.77, "rev-vdW-DF2": 7.16}, "clean_slab_in_r²SCAN+rVV10": {"band_edges_from_the_vacuum_on_a_2x2_mesh_through_Gamma_eV": [-7.33, -0.64]}, "other_runs": "Those of the lone adatom, the clean slab and the other references are in this pair's record of two atoms, and each smaller cluster's in its own.", "notes_on_the_results": {"doubts": ["With 1, 2, 3 and 4 Ru a reacted structure lies lower in r²SCAN+rVV10, so the intact ones that the energies use are only metastable."]}, "run_times": ["relaxations with a learned potential, and not DFT, 4 runs (133 atoms): 2 to 24 s each on one shared H100.", "search for a cluster's structures on the learned potential PET-MAD-S v1.6.0 (133 atoms): 1,931 s on 8 vCPUs (AMD EPYC).", "search for a cluster's structures on the learned potential PET-OMat-S v1.0.0 (133 atoms): 1,112 s on 8 vCPUs (AMD EPYC).", "r²SCAN+rVV10 points of a first look at a cluster (first steps chosen on PET-MAD-S v1.6.0, corrected to them), in the DFT code, 5 runs (133 atoms): 484 to 1,193 s each on 8 vCPUs (AMD EPYC 9755, Intel Xeon).", "r²SCAN+rVV10 points of a first look at a cluster (first steps chosen on PET-OMat-S v1.0.0, corrected to them), in the DFT code, 2 runs (133 atoms): 507 to 1,028 s each on 8 vCPUs (AMD EPYC, Intel Xeon).", "r²SCAN+rVV10 points of a first look at a cluster, in the DFT code, 7 runs (133 atoms): 577 to 2,185 s each on 8 vCPUs (AMD EPYC, AMD EPYC 9755, Intel Xeon).", "r²SCAN+rVV10 points that relax a cluster (first steps chosen on PET-MAD-S v1.6.0, corrected to them), in the DFT code (133 atoms): 2,262 s on 8 vCPUs (AMD EPYC 9755).", "r²SCAN+rVV10 points that relax a cluster, in the DFT code, 4 runs (133 atoms): 294 to 2,704 s each on 8 vCPUs (AMD EPYC, Intel Xeon).", "r²SCAN+rVV10 points that relax a cluster, with the search for lower states, in the DFT code, 2 runs (133 atoms): 1,752 to 4,192 s each on 16 vCPUs (AMD EPYC 9755, Intel Xeon 6975P-C).", "PBEsol points that relax a cluster, with the search for lower states, in the DFT code (133 atoms): 1,516 s on 16 vCPUs (Intel Xeon 6975P-C).", "rev-vdW-DF2 points that relax a cluster, with the search for lower states, in the DFT code (133 atoms): 644 s on 16 vCPUs (Intel Xeon 6975P-C).", "r²SCAN+rVV10 single points of a cluster lifted off its slab, with the search for lower states, in the DFT code (5 atoms): 1,082 s on 8 vCPUs (AMD EPYC 9755)."]}